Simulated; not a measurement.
{"film": "amorphous In–Ga–Zn oxide (In:Ga:Zn = 3:1:2)", "defect": "an added N₂ molecule", "series": "N₂ molecules in amorphous In–Ga–Zn oxide (In:Ga:Zn = 3:1:2), from site to site", "method": "Plane-wave PAW DFT in our DFT code, at the one k-point (¼, ¼, ¼) and at the film's own fixed lattice. r²SCAN found the structures, with the middle of a smooth cutoff at 330 eV in the searches and then at 540 eV. HSE06, DD-PBE0 and HISS are single points at those structures, at 510 eV. DD-PBE0 has 1/ε∞ = 0.26 of exact exchange, by the film's calculated ε∞, and HISS is a double range-separated hybrid. An even number of electrons was relaxed without spin, and then tested for a lower magnetic state in r²SCAN, but not in the hybrids. \"HSE06, relaxed\" is no single point, but has each structure converged again in HSE06. At each charge DFT relaxed starting structures about the site. Where a first round of those gave a form of the wanted sort, with an even number of electrons, a learned potential proposed more. The lowest form of that sort was taken, which needn't be the lowest in the cell. Where hops were searched, it then settled, step by step, into any lower minimum that it reaches with its charge kept, either over less than 0.2 eV or, if that minimum is no hop away, by a way no higher than its lowest hop. The film wasn't annealed about it. Only whole, neutral N₂ was searched. The first starts lay within about 3.5 Å of the chosen O, and were followed wherever they relaxed to. No dispersion correction was added, which would lower a molecule's energy in the film. Its turning and rattling are treated as harmonic vibrations, which is crude in a wide void. A hop moves the defect by over 1.5 Å, or changes which anions are bonded to each other. It keeps its charge all the way, and in r²SCAN has a barrier back of at least 0.15 eV. Ways on which the charge leaves for a band weren't aimed at, and don't count. A hop may only cross the void that it's in, and leaving that can take several times as much, so the lowest doesn't show how mobile it is. It starts beside its cell's widest void, so the barriers to leaving that are probably higher than those between narrower places. A hop's barrier is r²SCAN's highest saddle over the start, with no zero-point energy or correction for images. Where it has several, those within 0.1 eV of that one were tested too, and some lower ones, as where its prefactor is large. Its rate adds the waiting time over any of them that lengthens the wait by a quarter or more in some method. An untested one may still be the slowest. A rate is along that one way, and counts no time in any minimum but the start. A hop's end may fall further. A single hop may be undone, so these aren't the activation energies of diffusion. Climbing-image nudged elastic bands (NEBs) ran towards the likeliest neighbouring minima. A saddle was sought at each hump, and any that converged was relaxed down both sides, until saddles, or NEBs with no hump, joined the two ends, or a few rounds had run. The lowest hops found are given, with each sort of end in turn. Rates are from harmonic transition-state theory with quantum modes and no thermal expansion, times Skodje and Truhlar's tunnelling factor for a parabolic barrier. A prefactor is one saddle's rate divided by exp(−barrier/kT), so it includes the zero-point energy, which the barrier leaves out. Every method's rate has r²SCAN's prefactor, in which any other mode within 15 cm⁻¹ of zero counts as 15. The modes are the whole cell's, at the lower cutoff. Structures and charges are r²SCAN's. A way that was still unjoined after a few rounds of NEBs was dropped, unless those put it under every joined hop, in which case more were run. In, Ga and Zn count as bonded to O, F or N within 2.65, 2.35 and 2.5 Å, and to Cl within 0.35 more. Two anions are bonded within 2.1 Å, or 2.3 with Cl. A metal's count of O leaves out an added O₂. Its bond to O is broken or made if it passes that length by 0.15 Å on both sides.", "film's_making": "The film is modelled by 7 cubic, periodic and stoichiometric cells of 168 atoms, with no surface and no hydrogen of their own. A learned potential cooled each from a melt, at 10 K/ps from 1,900 to 700 K, at no pressure. 1 more of this film's cells was dropped for beginning to crystallise. r²SCAN relaxed the cells to zero pressure, though a cube keeps a shear stress of about 1 GPa, and aged them: it put a vacancy (neutral, and +2) or a proton at each O, or a hydride beside each metal atom, relaxed, undid that and relaxed again, and kept any form that was over 0.04 eV lower with no O–O or metal–metal bond. A wider search can still find lower ones. A sputtered or ALD film isn't made so, and its structure may differ.", "known_errors": "At 14 sites of seven such defects in two compositions, r²SCAN's search was repeated with about twice the starts and paths. Two, of F and Cl in an O's place, found lower starts and hadn't ended. Of the others' 14 lowest barriers, eight stayed within 0.05 eV, and six fell, by 3 to 23%, so a lower hop is often missed. Converged again in cells four times as large, in r²SCAN at the lower cutoff, 13 barriers moved by 0.06 eV (root mean square; 4% of their mean), and one of them by about 20%. Another, which moves 26 atoms, didn't converge there. At the same structures, 94 r²SCAN barriers, none of them O₂'s, differed in VASP by 0.05 eV (root mean square; 4% of their mean), and the oxide ion's by 9%. Against the RPA at the same structures, 131 barriers of F, Cl, N₂ and the oxide ion differed by 8% in r²SCAN, 4% in HSE06, 5% in DD-PBE0 and 14% in HISS (root mean squares, over their mean of 1.3 eV). These defects' prefactors weren't tested, and nor was the harmonic approximation.", "lab_check": "We know of no measured barrier or rate that is surely this defect's, so these values are unchecked.", "cell": {"atoms": "In36 Ga12 Zn24 O96", "side_Å": 13.04, "film's_density_g/cm³": 6.19}, "site": "cell 3, site 96, an O that was chosen beside its cell's widest void", "charges": [{"charge": "0", "start": {"it_is": "an N₂ molecule", "bonds": ["N–N at 1.093 Å"], "its_anions": [{"atom": "N", "its_metals_(and_how_many_O_each_has)": "none", "Bader_charge_e": 0.0}, {"atom": "N", "its_metals_(and_how_many_O_each_has)": "none", "Bader_charge_e": -0.04}]}, "search": "24 relaxations at neighbouring places, 18 NEBs and 8 saddles, some of which may be the same", "hops": [{"hop": "N₂ moves to another place", "its_move_Å": 4.59, "saddles_on_the_way": 1, "film's_change": {"furthest_move": "N by 5.14 Å", "move_over_0.5_Å": "2 N, 5 O, 3 Zn and 1 In", "bonds_broken": "2 In–O and 5 Zn–O", "bonds_made": "3 In–O and 4 Zn–O"}, "saddle": {"its_unstable_mode_moves_most": "N", "bonds": ["N–N at 1.101 Å"], "its_anions": [{"atom": "N", "its_metals_(and_how_many_O_each_has)": "Zn at 2.26 Å (4 O)", "Bader_charge_e": -0.13}, {"atom": "N", "its_metals_(and_how_many_O_each_has)": "none", "Bader_charge_e": 0.0}], "atoms_within_3.5_Å_of_the_moving_N_xyz": "N 0.00 0.00 0.00; N -0.40 -1.00 -0.21; Zn 1.86 -0.28 1.24; O 0.18 -0.48 2.45; O 2.50 -0.45 -0.67; O -0.11 1.67 -2.27; In 1.24 0.10 -2.54; O -2.65 -0.51 0.85; O -0.67 -0.87 -2.67; In -1.89 0.69 -2.11; Ga -1.62 -0.78 2.35; O -2.69 1.93 -0.66", "imaginary_wavenumber_cm⁻¹": 73}, "end": {"it_is": "an N₂ molecule", "bonds": ["N–N at 1.094 Å"], "its_anions": [{"atom": "N", "its_metals_(and_how_many_O_each_has)": "In at 2.54 Å (5 O)", "Bader_charge_e": -0.07}, {"atom": "N", "its_metals_(and_how_many_O_each_has)": "none", "Bader_charge_e": -0.05}]}, "end_over_the_start_eV": {"r²SCAN": 1.88, "HSE06": 1.98, "DD-PBE0": 1.96, "HISS": 1.82, "HSE06, relaxed": 1.96}, "barrier_eV": {"r²SCAN": 2.6, "HSE06": 2.72, "DD-PBE0": 2.7, "HISS": 2.57, "HSE06, relaxed": 2.69}, "barrier's_range_across_methods": {"eV": 0.14, "percent_of_their_mean": 5}, "zero-point_change_eV": 0.07, "rates": {"100 °C": {"prefactor_THz": 0.17, "log10_of_the_rate_per_second": {"r²SCAN": -23.9, "HSE06": -25.5, "DD-PBE0": -25.2, "HISS": -23.5, "HSE06, relaxed": -25.1}, "range_in_decades": 1.9}, "250 °C": {"prefactor_THz": 0.23, "log10_of_the_rate_per_second": {"r²SCAN": -13.7, "HSE06": -14.8, "DD-PBE0": -14.6, "HISS": -13.4, "HSE06, relaxed": -14.6}, "range_in_decades": 1.4}, "400 °C": {"prefactor_THz": 0.26, "log10_of_the_rate_per_second": {"r²SCAN": -8.1, "HSE06": -8.9, "DD-PBE0": -8.8, "HISS": -7.9, "HSE06, relaxed": -8.7}, "range_in_decades": 1.1}}}]}], "note_on_the_runs": "A run of rough relaxations has up to four, with the time of all and the steps of the longest.", "run_times": ["rough r²SCAN relaxations of a search, in our DFT code, 6 runs (170 atoms): 968 to 1,429 s each on 4 vCPUs (AMD EPYC, Intel Xeon).", "rough r²SCAN bands, with their saddles and descents, in our DFT code, 18 runs (170 atoms): 211 to 4,590 s each on 4 vCPUs (AMD EPYC, Intel Xeon).", "r²SCAN saddle search and single point, in our DFT code (170 atoms): 463 s on 8 vCPUs (Intel Xeon).", "single points in HSE06, DD-PBE0, HISS, with the search for lower states, in our DFT code (170 atoms): 77 s on one H100.", "HSE06 saddle search and single point, in our DFT code (170 atoms): 1,587 s on 16 vCPUs (Intel Xeon).", "r²SCAN relaxation and single point, in our DFT code (170 atoms): 236 s on 8 vCPUs (AMD EPYC).", "single points in HSE06, DD-PBE0, HISS, with the search for lower states, in our DFT code (170 atoms): 794 s on 16 vCPUs (AMD EPYC).", "HSE06 relaxation and single point, in our DFT code (170 atoms): 26 s on one H100.", "the whole cell's rough r²SCAN force constants, by finite differences, in our DFT code (170 atoms): 41,945 s on 4 vCPUs (Intel Xeon).", "the whole cell's rough r²SCAN force constants, by finite differences, in our DFT code (170 atoms): 263 s on one H100."]}